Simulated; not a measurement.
{"series": "The (010) films of TiSi (FeB type)", "what_changes": "the thickness", "about": "These values are gathered from the members' own records, and the series may have further members that aren't given here. A pair of members is compared in the methods that have both. The methods disagree on it if two put it in opposite orders, each by more than any stated margin, and it's otherwise too close to tell if one is within that margin. Signs are counted likewise. A percentage is null where the mean size is within the margin. Agreement between methods doesn't show that they're right.", "quantities": [{"quantity": "the ballistic conductance per area along [001], in 1/(fΩ m²)", "methods_and_checks": ["Plane-wave DFT in VASP, for perfect, free-standing cuts through the crystal, relaxed in r²SCAN in their shortest repeat, and scaled to each other method's lattice. Sizes are nominal. The ballistic conductance counts the open channels at 300 K, and isn't a resistivity. It hasn't been checked against measurements."], "members": [{"member": "0.18 nm, of Ti2Si2", "note": "An atom moved by 0.7 Å from the ideal cut, so this has partly rebuilt itself, and may no longer have the named faces or the crystal's packing. It has moments in r²SCAN, unlike the bulk in these runs. r²SCAN tends to overestimate a metal's moments, so they may be too large or spurious. The methods differ by over half on the largest moment, which is part of their spread. In r²SCAN, PBEsol and RPBE it has a gap, so only thermal carriers conduct, and their number is very unsure, as these functionals usually underestimate gaps. The work function is then counted from within that gap.", "r²SCAN": 0.0394, "RPBE": 0.033}, {"member": "0.54 nm, of Ti6Si6", "r²SCAN": 0.309, "PBEsol": 0.338, "RPBE": 0.319}, {"member": "0.73 nm, of Ti8Si8", "note": "In r²SCAN and RPBE the conductance changes by over half within 0.1 eV of the chemical potential, so a small error in the levels would move it much.", "r²SCAN": 0.251, "PBEsol": 0.276, "RPBE": 0.258}, {"member": "0.91 nm, of Ti10Si10", "note": "In r²SCAN, PBEsol and RPBE the conductance changes by over half within 0.1 eV of the chemical potential, so a small error in the levels would move it much.", "r²SCAN": 0.14, "PBEsol": 0.168, "RPBE": 0.15}, {"member": "1.09 nm, of Ti12Si12", "r²SCAN": 0.261, "PBEsol": 0.287, "RPBE": 0.272}, {"member": "1.45 nm, of Ti16Si16", "r²SCAN": 0.242, "PBEsol": 0.243, "RPBE": 0.243}]}, {"quantity": "the ballistic conductance per area along [100], in 1/(fΩ m²)", "methods_and_checks": ["Plane-wave DFT in VASP, for perfect, free-standing cuts through the crystal, relaxed in r²SCAN in their shortest repeat, and scaled to each other method's lattice. Sizes are nominal. The ballistic conductance counts the open channels at 300 K, and isn't a resistivity. It hasn't been checked against measurements."], "members": [{"member": "0.18 nm, of Ti2Si2", "note": "An atom moved by 0.7 Å from the ideal cut, so this has partly rebuilt itself, and may no longer have the named faces or the crystal's packing. It has moments in r²SCAN, unlike the bulk in these runs. r²SCAN tends to overestimate a metal's moments, so they may be too large or spurious. The methods differ by over half on the largest moment, which is part of their spread. In r²SCAN, PBEsol and RPBE it has a gap, so only thermal carriers conduct, and their number is very unsure, as these functionals usually underestimate gaps. The work function is then counted from within that gap.", "RPBE": 0.021}, {"member": "0.54 nm, of Ti6Si6", "r²SCAN": 0.199, "PBEsol": 0.222, "RPBE": 0.209}, {"member": "0.73 nm, of Ti8Si8", "note": "In r²SCAN and RPBE the conductance changes by over half within 0.1 eV of the chemical potential, so a small error in the levels would move it much.", "r²SCAN": 0.232, "PBEsol": 0.235, "RPBE": 0.229}, {"member": "0.91 nm, of Ti10Si10", "note": "In r²SCAN, PBEsol and RPBE the conductance changes by over half within 0.1 eV of the chemical potential, so a small error in the levels would move it much.", "r²SCAN": 0.119, "PBEsol": 0.139, "RPBE": 0.125}, {"member": "1.09 nm, of Ti12Si12", "r²SCAN": 0.238, "PBEsol": 0.249, "RPBE": 0.243}, {"member": "1.45 nm, of Ti16Si16", "r²SCAN": 0.201, "PBEsol": 0.213, "RPBE": 0.205}]}, {"quantity": "the excess energy over the bulk and any surplus element, for the nominal surface, as a mean of both faces, in J/m²", "methods_and_checks": ["Plane-wave DFT in VASP, for perfect, free-standing cuts through the crystal, relaxed in r²SCAN in their shortest repeat, and scaled to each other method's lattice. Sizes are nominal. The ballistic conductance counts the open channels at 300 K, and isn't a resistivity. It hasn't been checked against measurements."], "members": [{"member": "0.18 nm, of Ti2Si2", "note": "An atom moved by 0.7 Å from the ideal cut, so this has partly rebuilt itself, and may no longer have the named faces or the crystal's packing. It has moments in r²SCAN, unlike the bulk in these runs. r²SCAN tends to overestimate a metal's moments, so they may be too large or spurious. The methods differ by over half on the largest moment, which is part of their spread. In r²SCAN, PBEsol and RPBE it has a gap, so only thermal carriers conduct, and their number is very unsure, as these functionals usually underestimate gaps. The work function is then counted from within that gap.", "r²SCAN": 2.17, "PBEsol": 2.37, "RPBE": 1.93}, {"member": "0.54 nm, of Ti6Si6", "r²SCAN": 1.99, "PBEsol": 2.17, "RPBE": 1.72}, {"member": "0.73 nm, of Ti8Si8", "note": "In r²SCAN and RPBE the conductance changes by over half within 0.1 eV of the chemical potential, so a small error in the levels would move it much.", "r²SCAN": 2.01, "PBEsol": 2.18, "RPBE": 1.73}, {"member": "0.91 nm, of Ti10Si10", "note": "In r²SCAN, PBEsol and RPBE the conductance changes by over half within 0.1 eV of the chemical potential, so a small error in the levels would move it much.", "r²SCAN": 2.0, "PBEsol": 2.18, "RPBE": 1.73}, {"member": "1.09 nm, of Ti12Si12", "r²SCAN": 2.02, "PBEsol": 2.19, "RPBE": 1.74}, {"member": "1.45 nm, of Ti16Si16", "r²SCAN": 2.02, "PBEsol": 2.19, "RPBE": 1.74}], "agreement": {"margin": 0.03, "all methods": {"on_each_member's_sign": {"agree": 6, "disagree": 0}, "on_each_pair's_order": {"agree": 5, "disagree": 0, "too_close_to_tell": 10}}, "PBEsol against r²SCAN": {"on_each_member's_sign": {"agree": 6, "disagree": 0}, "on_each_pair's_order": {"agree": 5, "disagree": 0, "too_close_to_tell": 10}, "mean_difference": 0.178, "mean_absolute_difference_as_percent_of_the_mean_size": 8.8, "mean_absolute_difference_in_changes_between_members_as_percent_of_their_mean_size": 19.6}, "RPBE against r²SCAN": {"on_each_member's_sign": {"agree": 6, "disagree": 0}, "on_each_pair's_order": {"agree": 5, "disagree": 0, "too_close_to_tell": 10}, "mean_difference": -0.27, "mean_absolute_difference_as_percent_of_the_mean_size": 13.3, "mean_absolute_difference_in_changes_between_members_as_percent_of_their_mean_size": 24.7}}}]}